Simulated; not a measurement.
{"formula": "ScGeF7", "space_group": "P2_1/m", "property": "lattice thermal conductivity", "of": {"temperature_K": 300}, "method": {"name": "harmonic phonons by finite displacements in r²SCAN", "program": "Our DFT code for the forces and phonopy 4.13 for the interpolation, with our own scripts for the force constants and sums", "known_error": "In our tests of r²SCAN, 11 of 136 crystals with a measured structure had an imaginary mode, and in 7 crystals whose lowest mode was at 20i to 73i cm⁻¹, VASP's lay within 9 cm⁻¹ of it."}, "notes": ["Wavevectors q are in the reciprocal axes of the conventional cell.", "The remaining notes are on the crystal's structure and ground state.", "The gap of a halide in r²SCAN is typically 25 to 35% too narrow, by our tests."], "caution": "Some of these results are doubtful; see the notes after them.", "values": {"conductivity_W_per_m_K": null}, "structure": {"cell": {"a": 5.544, "b": 5.267, "c": 7.853, "beta": 107.21}, "sites": [["Sc", "2e", 0.125, 0.25, 0.2005], ["Ge", "2e", 0.3429, 0.25, 0.7299], ["F", "2a", 0, 0, 0], ["F", "2e", 0.2697, 0.25, 0.4923], ["F", "2e", 0.4185, 0.25, 0.9614], ["F", "4f", 0.1073, 0.0031, 0.7077], ["F", "4f", 0.4206, 0.5091, 0.266]], "relaxed_in": "r²SCAN", "starting_structure": "a guess, made by putting other elements into another crystal's structure, and relaxing or resizing it with learned potentials"}, "ground_state": {"method": "r²SCAN", "program": "our DFT code", "energy_above_hull_meV_per_atom": 0, "magnetic_order": "none"}, "notes_on_the_results": {"notes": ["No conductivity was calculated, since the Boltzmann equation needs every phonon to be real.", "There are imaginary modes at 4 of the 8 wavevectors that were calculated. The lowest calculated mode is 58i cm⁻¹ at q = (1/2, 0, 1/2). It has 99% of its kinetic energy on F. F moves furthest. So the crystal would distort at 0 K, unless zero-point motion prevents it. Heat can make such a structure stable, which harmonic phonons can't show."]}, "run_times": {"this_property": ["Our DFT code, r²SCAN single point, 35 runs (18 atoms, 64 k-points): 17 to 26 s each on 4 vCPUs (AMD EPYC), summing to 14 min.", "Our DFT code, r²SCAN single point, 107 runs (36 atoms, 32 k-points): 9 to 20 s each on 16 vCPUs, summing to 28 min.", "Our DFT code, r²SCAN DFPT permittivity and Born charges with their ground state (18 atoms, 48 k-points, further k-points of its own for the field's response): 13 s on 16 vCPUs (AMD EPYC).", "phonopy, phonon spectrum and thermal properties from given force constants (18 atoms): 6 s on 4 vCPUs (AMD EPYC).", "phonopy, phonon density of states from given force constants (18 atoms): 3 s on 4 vCPUs (AMD EPYC).", "Together these used 8.4 vCPU-hours."]}}